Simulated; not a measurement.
{"formula": "Y3NiGa2Al3", "space_group": "P-62m", "property": "orbital make-up of the electronic states", "method": {"name": "r²SCAN, with Löwdin's projections of the states", "program": "our DFT code", "known_error": "In our tests on 61 crystals, our DFT code and VASP agreed within 0.05 eV on a centre and 1 point on a share nine times in ten, but another choice of orbitals often changes a share by 10 to 60% of itself, and typically moves a centre by 0.1 eV, or by 0.3 for an early metal's d and 0.7 for a metal's p."}, "notes": ["Our DFT code projects the states on free atoms' orbitals, made orthogonal by Löwdin's method, and our own script averages over energy, so counts and shares are approximate.", "A shell's centre is the mean energy of the middle 80% of its filled states, over all its element's atoms, and its marks are the means around their 10% and 90% points. Its count includes its share of the bonds, so a formally empty shell has one too.", "Energies are from the Fermi level, and states are counted down to −12 eV, or −17 for Y 4d, Ga 4s, Ga 4p and Al 3p. A shell may have gaps between its marks, so its centre is a mean and needn't be a level. Weight in a distant band can pull a mark far out, and the centre too.", "Densities of states are of both spins, and are converged to about 5%, except beside narrow peaks and in dips. Those at the Fermi level are averaged over about 0.1 eV, so beside a steep edge they take in its tail.", "The rest of the states lies in shells that aren't named, such as most elements' outer s, or in no orbital, as between the atoms. Most metals' empty p shells aren't projected on, so their neighbours' counts and shares take in part of that weight.", "The d shell of Y is wide enough to take in part of the neighbours' states, so its weight in the filled states and at the Fermi level can be too high."], "values": {"filled_shells": {"Y 4d": {"electrons_per_atom": 2.1, "centre_eV": -2.21, "lower_mark_eV": -6.1, "upper_mark_eV": -0.5}, "Ni 3d": {"electrons_per_atom": 8.9, "centre_eV": -2.11, "lower_mark_eV": -2.9, "upper_mark_eV": -1.3}, "Ga 4s": {"electrons_per_atom": 1.1, "centre_eV": -6.66, "lower_mark_eV": -8.4, "upper_mark_eV": -3.2}, "Ga 4p": {"electrons_per_atom": 2.4, "centre_eV": -2.26, "lower_mark_eV": -5.7, "upper_mark_eV": -0.8}, "Al 3p": {"electrons_per_atom": 2.3, "centre_eV": -3.06, "lower_mark_eV": -7.1, "upper_mark_eV": -0.8}}, "states_at_the_fermi_level_per_eV_per_atom": 0.27, "mean_states_per_eV_per_atom_in_ranges_from_the_fermi_level": {"−1.5 to 0 eV": 0.61, "−0.3 to 0 eV": 0.23, "0 to 0.3 eV": 0.3, "0 to 1.5 eV": 0.41}, "shares_at_the_fermi_level_percent": {"Y 4d": 52, "Al 3p": 19, "Ga 4p": 11, "Ni 3d": 9, "Ga 4s": 1, "the rest": 8}, "states_at_the_fermi_level_per_eV_per_atom_of_its_element": {"Y 4d": 0.42, "Ni 3d": 0.2, "Ga 4s": 0.01, "Ga 4p": 0.13, "Al 3p": 0.15}}, "structure": {"cell": {"a": 6.908, "c": 4.235}, "sites": [["Y", "3f", 0.4076, 0, 0], ["Ni", "1a", 0, 0, 0], ["Ga", "2d", "1/3", "2/3", 0.5], ["Al", "3g", 0.7697, 0, 0.5]], "relaxed_in": "r²SCAN", "starting_structure": "a guess, made by putting other elements into another crystal's structure, and relaxing or resizing it with learned potentials"}, "ground_state": {"method": "r²SCAN", "program": "our DFT code", "energy_above_hull_meV_per_atom": 0, "magnetic_order": "none"}, "notes_on_the_results": {"notes": ["Within 1.5 eV of the Fermi level the density of states, per eV and atom and averaged over about 0.1 eV, is highest (1.34) at −1.05 eV. It stays above half of that from −1.28 to −0.78 eV. Within 1.5 eV of the Fermi level it is lowest (0.23) at −0.20 eV."]}, "run_times": {"this_property": ["Our DFT code, r²SCAN single point with density of states (9 atoms, 324 k-points, 1,936-point k-mesh for the density of states): 18 s on 16 vCPUs (AMD EPYC)."]}}